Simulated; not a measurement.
{"formula": "YRhIn4", "space_group": "Cmcm", "property": "Bader charges", "method": {"name": "r²SCAN, with Bader's analysis of the density", "program": "our DFT code", "known_error": "In our tests on over 100 crystals, our DFT code's and VASP's mean charges of an element differed by 0.01 e in the median, and by about 0.3 e at most, in perchlorates, where our DFT code's match a calculation with all the electrons."}, "notes": ["Sites are numbered by element in the order of the structure's list, and are given only where an element's atoms differ by 0.05 e or more.", "A Bader charge is not an oxidation state: in a salt it's usually smaller, and in an alloy it also counts how the atoms share the space.", "Our own script averages the atoms' charges, and gives any maximum of the density on a bond between two like atoms of a non-metal or metalloid to those atoms.", "Electrons between the atoms, as in an electride, count as an atom's unless the density has a maximum there."], "structure": {"cell": {"a": 4.443, "b": 16.569, "c": 7.369}, "sites": [["Y", "4c", 0, 0.3718, 0.25], ["Rh", "4c", 0, 0.7257, 0.25], ["In", "4a", 0, 0, 0], ["In", "4c", 0, 0.5661, 0.25], ["In", "8f", 0, 0.1836, 0.0477]], "relaxed_in": "r²SCAN", "starting_structure": "a guess, made by putting other elements into a known structure and scaling its cell"}, "values": {"mean_charges_e": {"Y": 1.63, "Rh": -1.21, "In": -0.11}, "charges_of_unlike_sites_e": {"In1": -0.36, "In2": -0.14, "In3": 0.04}, "mean_basin_volumes_Å3": {"Y": 17.9, "Rh": 22.1, "In": 23.9}}, "ground_state": {"method": "r²SCAN", "program": "our DFT code", "energy_above_hull_meV_per_atom": 41, "magnetic_order": "none"}, "run_times": {"this_property": ["Our DFT code, r²SCAN single point with Bader charges (12 atoms, 360 k-points): 10 s on 16 vCPUs (AMD EPYC)."]}}